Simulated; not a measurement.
{"formula": "Ce2OsN3", "space_group": "Immm", "property": "Bader charges", "method": {"name": "r²SCAN, with Bader's analysis of the density", "program": "our DFT code", "known_error": "In our tests on over 100 crystals, our DFT code's and VASP's mean charges of an element differed by 0.01 e in the median, and by about 0.3 e at most, in perchlorates, where our DFT code's match a calculation with all the electrons."}, "notes": ["Sites are numbered by element in the order of the structure's list, and are given only where an element's atoms differ by 0.05 e or more.", "A Bader charge is not an oxidation state: in a salt it's usually smaller, and in an alloy it also counts how the atoms share the space.", "Our own script averages the atoms' charges, and gives any maximum of the density on a bond between two like atoms of a non-metal or metalloid to those atoms.", "Electrons between the atoms, as in an electride, count as an atom's unless the density has a maximum there.", "The values leave out spin–orbit coupling.", "The remaining notes are on the crystal's structure and ground state.", "r²SCAN leaves the 4f electron of trivalent Ce at the Fermi level, which can make an insulator a metal. A partly filled 4f shell has several states in r²SCAN, and a calculation can end in one that is up to 0.1 eV per atom above the lowest."], "values": {"mean_charges_e": {"Ce": 1.89, "Os": 0.74, "N": -1.5}, "charges_of_unlike_sites_e": {"N1": -1.41, "N2": -1.55}, "mean_basin_volumes_Å3": {"Ce": 16.6, "Os": 16.1, "N": 11.7}}, "structure": {"cell": {"a": 3.524, "b": 3.797, "c": 12.604}, "sites": [["Ce", "4i", 0, 0, 0.3511], ["Os", "2a", 0, 0, 0], ["N", "2d", 0.5, 0, 0.5], ["N", "4i", 0, 0, 0.1687]], "relaxed_in": "r²SCAN", "starting_structure": "a guess, made by putting other elements into another crystal's structure, and relaxing or resizing it with learned potentials"}, "ground_state": {"method": "r²SCAN", "program": "our DFT code", "energy_above_hull_meV_per_atom": 0, "magnetic_order": "none"}, "run_times": {"this_property": ["Our DFT code, r²SCAN single point with Bader charges (6 atoms, 1,125 k-points): 19 s on 4 vCPUs (AMD EPYC)."]}}